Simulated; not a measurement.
{"formula": "Ta2WTe6", "space_group": "C2/m", "property": "orbital make-up of the electronic states", "method": {"name": "r²SCAN+rVV10, with Löwdin's projections of the states", "program": "our DFT code", "known_error": "In our tests on 61 crystals, our DFT code and VASP agreed within 0.05 eV on a centre and 1 point on a share nine times in ten, but another choice of orbitals often changes a share by 10 to 60% of itself, and typically moves a centre by 0.1 eV, or by 0.3 for an early metal's d and 0.7 for a metal's p."}, "notes": ["Our DFT code projects the states on free atoms' orbitals, made orthogonal by Löwdin's method, and our own script averages over energy, so counts and shares are approximate.", "A shell's centre is the mean energy of the middle 80% of its filled states, over all its element's atoms, and its marks are the means around their 10% and 90% points. Its count includes its share of the bonds, so a formally empty shell has one too.", "Energies are from the Fermi level, and states are counted down to −17 eV. A shell may have gaps between its marks, so its centre is a mean and needn't be a level. Weight in a distant band can pull a mark far out, and the centre too.", "Densities of states are of both spins, and are converged to about 5%, except beside narrow peaks and in dips. Those at the Fermi level are averaged over about 0.1 eV, so beside a steep edge they take in its tail.", "The rest of the states lies in shells that aren't named, such as most elements' outer s, or in no orbital, as between the atoms. Most metals' empty p shells aren't projected on, so their neighbours' counts and shares take in part of that weight.", "These states are calculated without spin–orbit coupling, which would split Ta 5d, Te 5p and W 5d."], "structure": {"cell": {"a": 17.674, "b": 3.642, "c": 8.147, "beta": 112.52}, "sites": [["Ta", "4i", 0.357, 0, 0.7243], ["W", "2a", 0, 0, 0], ["Te", "4i", 0.1681, 0, 0.0533], ["Te", "4i", 0.1772, 0, 0.5605], ["Te", "4i", 0.4892, 0, 0.251]], "relaxed_in": "r²SCAN+rVV10", "starting_structure": "a guess, made by putting other elements into a known structure and scaling its cell"}, "values": {"filled_shells": {"Ta 5d": {"electrons_per_atom": 4.1, "centre_eV": -2.69, "lower_mark_eV": null, "upper_mark_eV": -0.7}, "W 5d": {"electrons_per_atom": 5.2, "centre_eV": -2.43, "lower_mark_eV": -6.2, "upper_mark_eV": -0.6}, "Te 5s": {"electrons_per_atom": 1.8, "centre_eV": -11.46, "lower_mark_eV": -12.6, "upper_mark_eV": -7.1}, "Te 5p": {"electrons_per_atom": 4.2, "centre_eV": -3.19, "lower_mark_eV": -5.4, "upper_mark_eV": -1.1}}, "states_at_the_fermi_level_per_eV_per_atom": 0.27, "mean_states_per_eV_per_atom_in_ranges_from_the_fermi_level": {"−1.5 to 0 eV": 0.64, "−0.3 to 0 eV": 0.35, "0 to 0.3 eV": 0.28, "0 to 1.5 eV": 0.39}, "shares_at_the_fermi_level_percent": {"Te 5p": 47, "Ta 5d": 31, "W 5d": 18, "Te 5s": 1, "the rest": 3}, "states_at_the_fermi_level_per_eV_per_atom_of_its_element": {"Ta 5d": 0.38, "W 5d": 0.43, "Te 5s": 0.006, "Te 5p": 0.19}}, "ground_state": {"method": "r²SCAN+rVV10", "program": "our DFT code", "energy_above_hull_meV_per_atom": 34, "magnetic_order": "none"}, "notes_on_the_results": {"notes": ["Part of Ta 5d lies far down, among the s bands, which pull its lower mark down to −7.5 eV, so that isn't given as a value.", "Within 1.5 eV of the Fermi level the density of states, per eV and atom and averaged over about 0.1 eV, is highest (0.99) at −1.10 eV. Within 1.5 eV of the Fermi level it is lowest (0.20) at +0.50 eV."]}, "run_times": {"this_property": ["Our DFT code, r²SCAN+rVV10 single point with density of states (9 atoms, 500 k-points, 3,249-point k-mesh for the density of states): 88 s on 16 vCPUs (AMD EPYC)."]}}